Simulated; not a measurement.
{"formula": "LaNd3Al4O12", "space_group": "R32", "property": "effective masses", "method": {"name": "r²SCAN without spin–orbit coupling or phonons, as the bare bands' conductivity masses, averaged over each edge's carriers at 300 K", "program": "Our DFT code and BoltzTraP2 26.3.1", "known_error": "We have no test with 4f electrons in the core, and in our tests against HSE06 with spin–orbit coupling, r²SCAN's mean masses were 8% off for the electrons of 12 semiconductors and 13% off for the holes of nine, which were mostly too light."}, "notes": ["A carrier's mass is the harmonic mean over directions.", "The distance to the next band is the least at one k-point, among the states within 0.1 eV of the edge.", "Real 4f levels, which are left out, can lie within the gap, and then take the place of a band edge.", "The calculated cell is nearly 4 copies of a smaller one. That folds the bands, so the next band can be the same one, brought from another wavevector.", "The remaining notes are on the crystal's structure and ground state.", "Nd is calculated as trivalent, with its 4f electrons held in the core, so their moment and levels are left out. Its PAW file is pslibrary's, regenerated with an added f projector that was set by agreement with VASP.", "The gap in r²SCAN is usually too narrow, but the 4f levels that are left out, above all Pr's and Tb's, can really lie inside a wide gap, and make the real one narrower still."], "structure": {"cell": {"a": 5.344, "c": 25.93}, "sites": [["La", "3a", 0, 0, 0], ["Nd", "3b", 0, 0, 0.5], ["Nd", "6c", 0, 0, 0.2497], ["Al", "6c", 0, 0, 0.1253], ["Al", "6c", 0, 0, 0.3753], ["O", "9d", 0.4607, 0, 0], ["O", "9e", 0.4524, 0, 0.5], ["O", "18f", 0.0014, 0.5477, 0.2494]], "relaxed_in": "r²SCAN", "starting_structure": "a guess, made by putting other elements into another crystal's structure, and relaxing or resizing it with learned potentials"}, "values": {"electron_mass_mₑ": 0.87, "electron_masses_by_direction_mₑ": {"in the ab plane": 0.87, "along c": 0.86}, "electron_density_of_states_mass_mₑ": 1.3, "effective_density_of_conduction_states_at_300_K_per_cm3": 3.9e+19, "distance_to_the_next_conduction_band_eV": 0.0, "hole_mass_mₑ": 1.9, "hole_masses_by_direction_mₑ": {"in the ab plane": 2.0, "along c": 1.8}, "hole_density_of_states_mass_mₑ": 5.5, "effective_density_of_valence_states_at_300_K_per_cm3": 3.2e+20, "distance_to_the_next_valence_band_eV": 0.08}, "ground_state": {"method": "r²SCAN", "program": "our DFT code", "energy_above_hull_meV_per_atom": 2, "magnetic_order_without_4f_moments": "none"}, "run_times": {"this_property": ["Our DFT code, r²SCAN single point with band energies, 2 runs (20 atoms, 49 k-points): 11 s (bands at 1 k-point) and 20 s (bands at 35 k-points) on 4 vCPUs (Intel Xeon).", "Our DFT code, r²SCAN single point with band energies, 5 runs (20 atoms, 49 k-points): from 5 s (bands at 54 k-points) to 27 s (bands at 320 k-points) on 16 vCPUs, summing to 82 s.", "BoltzTraP2, band interpolation and Boltzmann transport (20 atoms, 9 bands, 521 irreducible k-points): 14 s on 4 vCPUs (AMD EPYC).", "Together these used 25 vCPU-minutes."]}}